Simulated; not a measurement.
{"series": "Competing phases: perovskite LaMO₃, stress-free", "what_changes": "M", "about": "These values are gathered from the members' own records, and the series may have further members that aren't given here. A pair of members is compared in the methods that have both. The methods disagree on it if two put it in opposite orders, each by more than any stated margin, and it's otherwise too close to tell if one is within that margin. Signs are counted likewise. A percentage is null where the mean size is within the margin. Agreement between methods doesn't show that they're right.", "quantities": [{"quantity": "the ilmenite-type phase's energy over the perovskite one's, in meV per formula unit", "methods_and_checks": ["DFT in VASP at 0 K, in small ordered cells, from structures that the learned potential PET-MAD proposed. Each functional has its own relaxations, but for HSE06, which is on the r²SCAN+rVV10 structures. For such cells it has no check against measurements."], "members": [{"member": "Al", "note": "From some starts the learned potential relaxed the ilmenite-type cell into another structure, which it put about 402 meV per formula unit lower, so that cell is probably only metastable.", "r²SCAN+rVV10": 1627.4, "PBEsol": 1449.9, "LDA": 1586.6}, {"member": "Er", "r²SCAN+rVV10": 333.9, "PBEsol": 247.8, "LDA": 290.3}, {"member": "Ga", "note": "From some starts the learned potential relaxed the ilmenite-type cell into another structure, which it put about 374 meV per formula unit lower, so that cell is probably only metastable.", "r²SCAN+rVV10": 1197.1, "PBEsol": 1022.4, "LDA": 1139.2, "HSE06": 1039.3}, {"member": "In", "r²SCAN+rVV10": 590.9, "PBEsol": 470.4, "LDA": 540.7, "HSE06": 479.0}, {"member": "Lu", "r²SCAN+rVV10": 466.1, "PBEsol": 371.1, "LDA": 422.6}, {"member": "Sc", "r²SCAN+rVV10": 764.9, "PBEsol": 664.4, "LDA": 739.2, "HSE06": 650.7}, {"member": "Y", "r²SCAN+rVV10": 250.0, "PBEsol": 177.5, "LDA": 213.8, "HSE06": 167.4}, {"member": "Yb", "r²SCAN+rVV10": 418.3, "PBEsol": 326.8, "LDA": 375.2, "HSE06": 315.5}], "agreement": {"margin": 1.5, "all methods": {"on_each_member's_sign": {"agree": 8, "disagree": 0}, "on_each_pair's_order": {"agree": 28, "disagree": 0}}, "PBEsol against r²SCAN+rVV10": {"on_each_member's_sign": {"agree": 8, "disagree": 0}, "on_each_pair's_order": {"agree": 28, "disagree": 0}, "mean_difference": -115.0, "mean_absolute_difference_as_percent_of_the_mean_size": 16.3, "mean_absolute_difference_in_changes_between_members_as_percent_of_their_mean_size": 8.4}, "LDA against r²SCAN+rVV10": {"on_each_member's_sign": {"agree": 8, "disagree": 0}, "on_each_pair's_order": {"agree": 28, "disagree": 0}, "mean_difference": -42.6, "mean_absolute_difference_as_percent_of_the_mean_size": 6.0, "mean_absolute_difference_in_changes_between_members_as_percent_of_their_mean_size": 2.0}, "HSE06 against r²SCAN+rVV10": {"on_each_member's_sign": {"agree": 5, "disagree": 0}, "on_each_pair's_order": {"agree": 10, "disagree": 0}, "mean_difference": -114.0, "mean_absolute_difference_as_percent_of_the_mean_size": 17.7, "mean_absolute_difference_in_changes_between_members_as_percent_of_their_mean_size": 7.2}}}, {"quantity": "the 4H hexagonal phase's energy over the perovskite one's, in meV per formula unit", "methods_and_checks": ["DFT in VASP at 0 K, in small ordered cells, from structures that the learned potential PET-MAD proposed. Each functional has its own relaxations, but for HSE06, which is on the r²SCAN+rVV10 structures. For such cells it has no check against measurements."], "members": [{"member": "Al", "r²SCAN+rVV10": 399.0, "PBEsol": 405.3, "LDA": 440.0, "HSE06": 368.4}, {"member": "Er", "note": "From some starts the learned potential relaxed the 4H hexagonal cell into another structure, which it put about 82 meV per formula unit lower, so that cell is probably only metastable. The 4H hexagonal cell is partly rebuilt, since its framework has 3 bonds that the ideal phase lacks. The 4H hexagonal cell is at the edge of what counts as that phase, since in r²SCAN+rVV10, PBEsol and the LDA its bonds or its shape have changed by more than the search itself allowed. ", "r²SCAN+rVV10": 430.3, "PBEsol": 338.8, "LDA": 349.2, "HSE06": 386.1}, {"member": "Ga", "r²SCAN+rVV10": 428.5, "PBEsol": 406.1, "LDA": 441.2, "HSE06": 406.2}, {"member": "In", "note": "From some starts the learned potential relaxed the 4H hexagonal cell into another structure, which it put about 57 meV per formula unit lower, so that cell is probably only metastable.", "r²SCAN+rVV10": 601.7, "PBEsol": 487.5, "LDA": 563.3, "HSE06": 481.8}, {"member": "Lu", "note": "From some starts the learned potential relaxed the 4H hexagonal cell into another structure, which it put about 243 meV per formula unit lower, so that cell is probably only metastable.", "r²SCAN+rVV10": 685.7, "PBEsol": 598.4, "LDA": 667.7, "HSE06": 568.2}, {"member": "Sc", "r²SCAN+rVV10": 638.3, "PBEsol": 562.9, "LDA": 626.9, "HSE06": 551.0}, {"member": "Y", "note": "From some starts the learned potential relaxed the 4H hexagonal cell into another structure, which it put about 64 meV per formula unit lower, so that cell is probably only metastable. The 4H hexagonal cell is partly rebuilt, since its framework has 2 bonds that the ideal phase lacks.", "r²SCAN+rVV10": 529.5, "PBEsol": 397.1, "LDA": 449.0, "HSE06": 396.0}, {"member": "Yb", "note": "From some starts the learned potential relaxed the 4H hexagonal cell into another structure, which it put about 82 meV per formula unit lower, so that cell is probably only metastable.", "r²SCAN+rVV10": 680.5, "PBEsol": 592.0, "LDA": 660.5, "HSE06": 561.8}], "agreement": {"margin": 1.5, "all methods": {"on_each_member's_sign": {"agree": 8, "disagree": 0}, "on_each_pair's_order": {"agree": 23, "disagree": 4, "too_close_to_tell": 1}}, "PBEsol against r²SCAN+rVV10": {"on_each_member's_sign": {"agree": 8, "disagree": 0}, "on_each_pair's_order": {"agree": 23, "disagree": 4, "too_close_to_tell": 1}, "mean_difference": -75.7, "mean_absolute_difference_as_percent_of_the_mean_size": 14.1, "mean_absolute_difference_in_changes_between_members_as_percent_of_their_mean_size": 37.3}, "LDA against r²SCAN+rVV10": {"on_each_member's_sign": {"agree": 8, "disagree": 0}, "on_each_pair's_order": {"agree": 25, "disagree": 2, "too_close_to_tell": 1}, "mean_difference": -24.5, "mean_absolute_difference_as_percent_of_the_mean_size": 6.9, "mean_absolute_difference_in_changes_between_members_as_percent_of_their_mean_size": 35.4}, "HSE06 against r²SCAN+rVV10": {"on_each_member's_sign": {"agree": 8, "disagree": 0}, "on_each_pair's_order": {"agree": 26, "disagree": 2}, "mean_difference": -84.2, "mean_absolute_difference_as_percent_of_the_mean_size": 15.3, "mean_absolute_difference_in_changes_between_members_as_percent_of_their_mean_size": 37.3}}}]}